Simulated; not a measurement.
{"material": "Fm-3m HoAs(100) on Cmcm InI(111)", "family": "metals on semiconductors and insulators", "design": {"substrate": "InI", "film": "HoAs", "fit": 1}, "method": "One abrupt interface between two stoichiometric slabs in vacuum, at 0 K, with the film strained to the substrate. Indices are on the axes of each space group's standard setting. Each crystal was relaxed beforehand in r²SCAN+rVV10 in VASP. The learned potential PET-MAD ranked its faces and endings, and with D3 chose the arrangement, and but for magnetic metals and some other magnets set the film's thinning and inner displacements and each slab's far face, which DFT holds as they are. r²SCAN+rVV10 in our DFT code (PAW, 480 eV, dipole correction) relaxed up to 6 Å on each side of the interface, and the same atoms of each slab alone, for up to three pairs of endings. The values are those of the pair with the highest work of separation less the cost of its two cuts, which is the potential's less what the bare slabs gain in DFT. Band edges are those of the unstrained bulk crystals in HSE06, plus any spin–orbit shift from r²SCAN in VASP, lined up by the atoms' potentials in each slab's middle, and followed to the interface along any field there.", "check_against_measurements": {"summary": "The barriers were compared with published measurements on 249 pairs, whatever face was measured and with a pair's two barriers related by its measured gap, and were 0.45 eV off for electrons and 0.53 for holes (root mean square), with the largest misses on wide gaps. Their differences between two substrates under one metal beat predicting none, though for electrons only narrowly without the gaps of over 5 eV, but those between two metals on one substrate didn't: they were 0.44 eV off against 0.38, though 70% of those measured at 0.2 eV or more had the right sign. The works were compared with those of 62 pairs, mostly from liquid drops on ceramics or glass and then raised by 28% (the median by which the solid metals' calculated surface energies exceed their liquids' measured surface tensions), and were 0.76 J/m² too high on average, most of all on nitrides, SiC and diamond, and their differences were worse than predicting none (1.04 against 0.54 J/m²). The dipole is unchecked. Where two metals' barriers were calculated to differ by 0.65 eV or more, the measured difference was typically a third of that, so a ranking of metals is the calculation's, and may not hold in real contacts. The 25 electron barriers that were calculated at 0.6 eV or less, with 1.5 eV or more for holes, were 0.5 eV too low on average. About a fifth of the library was added after this comparison: most of its magnets, ordered alloys and semimetals, every crystal of over 24 atoms, and those with Pr, Nd or a noble gas. Eleven electron barriers with those metals, seven of them Cr's, were then 0.77 eV off, or 0.43 without Cr on BN, which was 2.2 eV too low. Three more were stopped unfinished.", "properties": {"electron barrier": {"bar": "missed, with an error in a change of substrate of 0.63 eV, against a bar of 0.40 and 1.31 for predicting no change", "least_change_taken_as_resolved": "0.65 eV"}, "hole barrier": {"bar": "missed, with an error in a change of substrate of 0.80 eV, against a bar of 0.40 and 1.71 for predicting no change", "least_change_taken_as_resolved": "0.8 eV"}}, "failed": {"a barrier's change between two metals on one substrate": "an error of 0.44 eV, against a bar of 0.40 and 0.38 for predicting no change", "work of separation": "an error in a change of 1.04 J/m², against a bar of 0.45 and 0.54 for predicting no change"}}, "known_limit": "Against measurements of liquid metals on crystals with a gap, this method's works of separation did worse than predicting no change. They are those of ideal, clean faces, and can be many times the measured ones, above all on diamond, SiC and nitrides. Where our DFT code holds a lanthanide's 4f shell in the core, it uses pslibrary's PAW files with an added f projector. That projector was set by agreement with VASP, so a repeat in VASP isn't wholly independent. Our DFT code often warns that a k-mesh, which is shifted off Γ, lacks the crystal's symmetry. For 107 bulk crystals with that warning, the HSE06 gaps were within 0.1 eV of VASP's. Its effect on the slabs is untested.", "warnings": ["The 4f electrons of Ho are held in the core, as for a trivalent atom, by pslibrary's PAW files with an added f projector that was set by agreement with VASP.", "Nothing tests how far the two crystals would react in time, or whether this interface could be grown. Other faces, endings or oxygen contents can give very different values."], "caution": "Some of these results are doubtful; see the notes after them.", "substrate": {"formula": "InI", "space_group": "Cmcm", "lattice_lengths_A": [4.852, 12.628, 4.711], "face": "(111)", "cells_in_the_ending": 1, "outer_planes_before_relaxing": "InI, InI at 0.9 Å", "on_the_relaxed_bare_face": "each element's outermost atom lies at a depth of 0.0 Å for In and 0.0 Å for I", "hse06_gap_eV": 1.42, "r2scan_rvv10_gap_without_spin_orbit_coupling_eV": 1.26, "spin_orbit_coupling_included": true, "bare_ionisation_energy_eV": 4.91, "bare_electron_affinity_eV": 3.49}, "film": {"formula": "HoAs", "space_group": "Fm-3m", "lattice_lengths_A": [5.763, 5.763, 5.763], "face": "(100)", "cells_in_the_ending": 1, "outer_planes_before_relaxing": "HoAs, HoAs at 2.9 Å", "on_the_relaxed_bare_face": "each element's outermost atom lies at a depth of 0.0 Å for As and 0.2 Å for Ho", "note": "The lattice lengths are the unstrained crystal's, and the bare levels the strained film's.", "bare_work_function_eV": 4.02}, "fit": "8 cells of HoAs(100) on 3 of InI(111), with [01-1] along [11-2], in 132.6 Å² and 148 atoms; the film is strained by +1.1% and −1.3% in the plane and +0.3% along its normal", "values": {"electron_barrier_eV": 0.81, "hole_barrier_eV": 0.61, "work_of_separation_J_per_m2": 0.65, "shortest_distance_across_A": 2.95, "interface_dipole_eV": -0.28}, "standard_errors": {}, "definitions": {"electron_barrier_eV": "The substrate's conduction edge less the Fermi level.", "hole_barrier_eV": "The Fermi level less the substrate's valence edge.", "work_of_separation_J_per_m2": "The energy to part the interface into two relaxed slabs, with the film still strained.", "shortest_distance_across_A": "The shortest distance between an atom of the substrate and one of the film.", "interface_dipole_eV": "How far joining raises the film's levels against the substrate's, from where a common vacuum level puts them."}, "search": ["the learned potential PET-MAD, with D3's dispersion, relaxed 32 placings, and has a work of separation of 0.62 J/m² for this one", "InI ends, before relaxing and in one cell of its face, in InI, InI at 0.9 Å", "HoAs ends, before relaxing and in one cell of its face, in HoAs, HoAs at 2.9 Å", "the potential has no spin, and was given Y in place of Ho"], "other_endings": [], "bonding": "shortest distance across 2.95 Å (As–In, the film's atom first); contacts within 1.17 times their covalent radii and 0.7 Å of both atoms' shortest: As–In 1.5 per nm² at 2.95–3.00 Å, Ho–I 4.5 per nm² at 3.09–3.43 Å, Ho–In 3.0 per nm² at 3.42–3.76 Å", "structure": {"cell_A": [[5.022, 6.536, 0.0], [-15.266, 6.536, 0.0], [0.0, 0.0, 46.08]], "symbols": "In I I In In I I In In I I In In I I In In I I In In I I In In I I In In I I In In I I In In I I In In I I In In I I In In I I In In I I In In I I In In I I In In I I In In I I In In I I In In I I In In I I In Ho As Ho As Ho As Ho As Ho As Ho As Ho As Ho As Ho As Ho As Ho As Ho As Ho As Ho As Ho As Ho As Ho As Ho As Ho As Ho As Ho As Ho As Ho As Ho As Ho As Ho As Ho As Ho As Ho As Ho As Ho As Ho As", "substrate_atoms": 84, "positions_from_the_learned_potential_A": [[-6.55, 6.62, 7.1], [-3.31, 7.2, 7.13], [-6.68, 9.8, 7.81], [-8.25, 3.67, 8.05], [-9.94, 5.82, 10.09], [-13.32, 6.41, 10.35], [-3.16, 8.91, 11.04], [-6.52, 9.57, 11.15], [-8.08, 11.47, 13.49], [-9.72, 5.5, 13.64], [-6.34, 8.03, 14.32], [-2.96, 8.6, 14.47], [-4.6, 10.59, 16.75], [-7.98, 11.16, 16.9], [-2.86, 7.16, 17.58], [-6.24, 7.72, 17.73], [-7.88, 9.72, 20.02], [-4.5, 10.29, 20.17], [-12.9, 6.28, 20.85], [-2.76, 6.85, 21.0], [-4.28, 8.91, 23.22], [-7.75, 9.43, 23.38], [-9.33, 5.44, 24.09], [-12.85, 6.05, 24.27], [-6.77, 7.43, 27.2], [-3.62, 8.32, 26.91], [-6.96, 10.65, 27.2], [-8.97, 4.97, 27.42], [-13.31, 6.62, 7.1], [-10.07, 7.2, 7.13], [1.82, 3.26, 7.81], [-9.99, 10.21, 8.05], [3.58, 5.82, 10.09], [0.2, 6.41, 10.35], [-9.92, 8.91, 11.04], [1.99, 3.03, 11.15], [0.42, 4.93, 13.49], [3.8, 5.5, 13.64], [-13.1, 8.03, 14.32], [-9.72, 8.6, 14.47], [-11.36, 10.59, 16.75], [0.52, 4.62, 16.9], [-9.62, 7.16, 17.58], [-13.0, 7.72, 17.73], [0.62, 3.18, 20.02], [-11.26, 10.29, 20.17], [0.62, 6.28, 20.85], [-9.52, 6.85, 21.0], [-11.1, 8.86, 23.31], [0.76, 2.88, 23.43], [4.14, 5.42, 24.08], [0.65, 6.14, 24.14], [-14.05, 7.8, 27.15], [-10.85, 8.49, 27.03], [1.19, 4.51, 27.12], [-10.88, 11.62, 27.39], [0.21, 6.62, 7.1], [3.45, 7.2, 7.13], [-4.94, 3.26, 7.81], [-1.49, 3.67, 8.05], [-3.18, 5.82, 10.09], [-6.56, 6.41, 10.35], [-1.42, 2.37, 11.04], [-4.78, 3.03, 11.15], [-6.34, 4.93, 13.49], [-2.96, 5.5, 13.64], [0.42, 8.03, 14.32], [-1.22, 2.06, 14.47], [-2.86, 4.06, 16.75], [-6.24, 4.62, 16.9], [-1.12, 0.62, 17.58], [0.52, 7.72, 17.73], [-6.14, 3.18, 20.02], [-2.76, 3.75, 20.17], [-6.14, 6.28, 20.85], [4.0, 6.85, 21.0], [-2.58, 2.34, 23.19], [-6.01, 2.93, 23.37], [-2.62, 5.43, 23.92], [-6.09, 6.17, 24.15], [-0.31, 7.63, 26.99], [-2.09, 1.81, 26.97], [-5.42, 4.32, 27.1], [-2.29, 5.03, 27.25], [3.09, 5.43, 38.84], [-11.83, 9.11, 38.98], [-11.83, 9.11, 36.03], [3.1, 5.43, 36.0], [3.1, 5.43, 33.12], [-11.84, 9.12, 33.13], [-11.78, 9.08, 30.25], [3.13, 5.43, 30.25], [0.58, 2.16, 38.84], [-9.32, 12.38, 38.98], [-9.32, 12.38, 36.03], [0.58, 2.16, 36.0], [0.59, 2.16, 33.1], [-9.33, 12.39, 33.17], [-9.29, 12.35, 30.35], [0.62, 2.12, 30.14], [-0.1, 7.88, 38.84], [0.24, 5.02, 38.98], [0.25, 5.02, 36.03], [-0.09, 7.88, 36.0], [-0.1, 7.88, 33.07], [0.24, 5.03, 33.08], [0.3, 4.99, 30.19], [-0.12, 7.86, 30.02], [-2.61, 4.61, 38.84], [-2.27, 1.76, 38.98], [-2.26, 1.75, 36.03], [-2.6, 4.61, 36.0], [-2.6, 4.62, 33.08], [-2.27, 1.76, 33.08], [-2.25, 1.74, 30.16], [-2.6, 4.63, 30.17], [-8.31, 3.8, 38.84], [-2.94, 7.47, 38.98], [-2.94, 7.47, 36.03], [-8.3, 3.8, 36.0], [-8.31, 3.8, 33.11], [-2.95, 7.48, 33.06], [-2.99, 7.53, 30.15], [-8.33, 3.83, 30.23], [-5.8, 7.07, 38.84], [-5.45, 4.21, 38.98], [-5.45, 4.2, 36.03], [-5.79, 7.07, 36.0], [-5.8, 7.08, 33.1], [-5.45, 4.21, 33.09], [-5.48, 4.22, 30.19], [-5.85, 7.1, 30.11], [-11.5, 6.25, 38.84], [-6.13, 9.93, 38.98], [-6.13, 9.92, 36.03], [-11.49, 6.25, 36.0], [-11.49, 6.26, 33.15], [-6.13, 9.93, 33.14], [-6.19, 9.98, 30.26], [-11.49, 6.27, 30.3], [-8.98, 9.52, 38.84], [-8.64, 6.66, 38.98], [-8.64, 6.66, 36.03], [-8.98, 9.52, 36.0], [-8.99, 9.52, 33.15], [-8.63, 6.66, 33.16], [-8.69, 6.69, 30.35], [-8.99, 9.52, 30.3]], "relaxed_positions_A": [[-6.55, 6.62, 7.1], [-3.31, 7.2, 7.13], [-6.68, 9.8, 7.81], [-8.25, 3.67, 8.05], [-9.94, 5.82, 10.09], [-13.32, 6.41, 10.35], [-3.16, 8.91, 11.04], [-6.52, 9.57, 11.15], [-8.08, 11.47, 13.49], [-9.72, 5.5, 13.64], [-6.34, 8.03, 14.32], [-2.96, 8.6, 14.47], [-4.6, 10.59, 16.75], [-7.98, 11.16, 16.9], [-2.86, 7.16, 17.58], [-6.24, 7.72, 17.73], [-7.88, 9.72, 20.02], [-4.5, 10.29, 20.17], [-12.9, 6.28, 20.85], [-2.76, 6.85, 21.0], [-4.27, 8.95, 23.22], [-7.78, 9.43, 23.37], [-9.33, 5.45, 24.11], [-12.87, 6.04, 24.23], [-6.78, 7.43, 27.24], [-3.62, 8.27, 26.97], [-6.93, 10.62, 27.2], [-8.98, 4.94, 27.45], [-13.31, 6.62, 7.1], [-10.07, 7.2, 7.13], [1.82, 3.26, 7.81], [-9.99, 10.21, 8.05], [3.58, 5.82, 10.09], [0.2, 6.41, 10.35], [-9.92, 8.91, 11.04], [1.99, 3.03, 11.15], [0.42, 4.93, 13.49], [3.8, 5.5, 13.64], [-13.1, 8.03, 14.32], [-9.72, 8.6, 14.47], [-11.36, 10.59, 16.75], [0.52, 4.62, 16.9], [-9.62, 7.16, 17.58], [-13.0, 7.72, 17.73], [0.62, 3.18, 20.02], [-11.26, 10.29, 20.17], [0.62, 6.28, 20.85], [-9.52, 6.85, 21.0], [-11.11, 8.89, 23.34], [0.73, 2.87, 23.43], [4.13, 5.43, 24.11], [0.6, 6.15, 24.13], [-14.08, 7.84, 27.2], [-10.9, 8.53, 27.0], [1.16, 4.54, 27.15], [-10.9, 11.62, 27.43], [0.21, 6.62, 7.1], [3.45, 7.2, 7.13], [-4.94, 3.26, 7.81], [-1.49, 3.67, 8.05], [-3.18, 5.82, 10.09], [-6.56, 6.41, 10.35], [-1.42, 2.37, 11.04], [-4.78, 3.03, 11.15], [-6.34, 4.93, 13.49], [-2.96, 5.5, 13.64], [0.42, 8.03, 14.32], [-1.22, 2.06, 14.47], [-2.86, 4.06, 16.75], [-6.24, 4.62, 16.9], [-1.12, 0.62, 17.58], [0.52, 7.72, 17.73], [-6.14, 3.18, 20.02], [-2.76, 3.75, 20.17], [-6.14, 6.28, 20.85], [4.0, 6.85, 21.0], [-2.58, 2.36, 23.19], [-6.03, 2.92, 23.36], [-2.64, 5.43, 23.91], [-6.12, 6.2, 24.11], [-0.32, 7.65, 27.06], [-2.1, 1.78, 27.03], [-5.46, 4.34, 27.12], [-2.3, 5.0, 27.25], [3.08, 5.44, 38.79], [-11.84, 9.12, 38.93], [-11.84, 9.12, 35.98], [3.08, 5.44, 35.95], [3.08, 5.44, 33.09], [-11.85, 9.12, 33.12], [-11.78, 9.07, 30.27], [3.13, 5.42, 30.24], [0.57, 2.17, 38.79], [-9.33, 12.39, 38.93], [-9.33, 12.38, 35.98], [0.57, 2.17, 35.95], [0.58, 2.17, 33.08], [-9.33, 12.39, 33.14], [-9.3, 12.35, 30.36], [0.61, 2.12, 30.15], [-0.11, 7.89, 38.79], [0.23, 5.03, 38.93], [0.24, 5.03, 35.98], [-0.1, 7.89, 35.95], [-0.1, 7.89, 33.05], [0.23, 5.03, 33.07], [0.3, 4.99, 30.2], [-0.12, 7.87, 30.05], [-2.62, 4.62, 38.79], [-2.28, 1.76, 38.93], [-2.28, 1.76, 35.98], [-2.62, 4.62, 35.95], [-2.61, 4.62, 33.06], [-2.28, 1.76, 33.07], [-2.25, 1.75, 30.18], [-2.61, 4.63, 30.16], [-8.32, 3.81, 38.79], [-2.96, 7.48, 38.93], [-2.95, 7.48, 35.98], [-8.32, 3.81, 35.95], [-8.32, 3.8, 33.09], [-2.95, 7.48, 33.06], [-3.01, 7.54, 30.18], [-8.35, 3.83, 30.23], [-5.81, 7.07, 38.79], [-5.47, 4.22, 38.93], [-5.46, 4.21, 35.98], [-5.8, 7.07, 35.95], [-5.8, 7.08, 33.08], [-5.46, 4.21, 33.08], [-5.48, 4.23, 30.21], [-5.86, 7.11, 30.14], [-11.51, 6.26, 38.79], [-6.14, 9.93, 38.93], [-6.14, 9.93, 35.98], [-11.5, 6.26, 35.95], [-11.5, 6.26, 33.12], [-6.14, 9.93, 33.13], [-6.21, 9.99, 30.28], [-11.5, 6.27, 30.27], [-9.0, 9.53, 38.79], [-8.65, 6.67, 38.93], [-8.65, 6.66, 35.98], [-8.99, 9.53, 35.95], [-8.99, 9.53, 33.12], [-8.65, 6.66, 33.14], [-8.69, 6.69, 30.37], [-9.0, 9.52, 30.27]], "largest_force_eV_per_A": 0.01}, "notes_on_the_results": {"warnings": ["HoAs has few states at its Fermi level, which its faces, strain or doping can therefore move, and it's calculated without spin–orbit coupling.", "The joined cell has rearranged, moving an atom of In in InI by 1.3 Å, and another search could end elsewhere."]}, "run_times": ["structure search with the learned potential PET-MAD and D3 (148 atoms): 124 s on 16 vCPUs (Intel Xeon).", "r²SCAN+rVV10 potentials and edges of a bulk crystal in our DFT code (4 atoms): 4 s on 16 vCPUs (AMD EPYC).", "HSE06 band edges of a bulk crystal in our DFT code (4 atoms): 8 s on 16 vCPUs (AMD EPYC).", "r²SCAN+rVV10 relaxation of a slab in our DFT code, 3 runs (64 to 148 atoms): 98 to 1,048 s each on 16 vCPUs (Intel Xeon).", "r²SCAN+rVV10 single point of a slab in our DFT code, 2 runs (84 to 148 atoms): 207 to 1,042 s each on 60 vCPUs (Intel Xeon).", "r²SCAN+rVV10 single point of a slab in our DFT code (64 atoms): 216 s on 16 vCPUs (Intel Xeon)."]}